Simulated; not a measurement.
{"property": "segregation of a dopant, solute or vacancy to a planar fault", "host": "SiC", "host_structure": "4H", "fault": "stacking fault (4,1) on (0 0 0 1)", "guest": "Tl on a site of Si, at a charge of −1", "series": ["Guests on sites of Si at the stacking fault (4,1) on (0 0 0 1) in 4H-SiC"], "definition": "A segregation energy is that of the cell with the guest at a site, less that with it at the reference, 10.4 Å from the fault's middle. A negative one means that the fault binds the guest. The fault's numbers are Zhdanov's, counted towards the Si face. The cell has a uniform background of opposite charge, and no free carriers. The record is for this charge alone, which needn't be the stable one. The fault is polar: in r²SCAN an electron's potential energy steps by −0.068 eV across it, as the height rises towards the cation face. So a negative guest lies 0.068 eV higher anywhere below the fault, until free carriers screen the step. Its energies are shifted to count from the crystal on the other side, with the repeated cell's own field taken out. Every method takes r²SCAN's step, so they agree more than they otherwise would. The perfect crystal has two unlike sites, and the reference is the lower, which is hexagonal. Far from the fault the cubic one lies 0.092 eV higher in r²SCAN, and that much of such a site's energy isn't the fault's doing.", "method": "r²SCAN in VASP 6.6.1, with plane waves and PAW, in a fixed periodic cell of 216 sites, in which the faults lie 23 Å apart and the guest 10.7 Å from its images. The learned potential PET-MAD, which knows no charge, relaxed 24 starts, with the guest or its neighbours pushed off each site. r²SCAN relaxed every atom, from each ideal site, shaken and without symmetry. It took the PAW files C, Si and Tl_d, and our own optimiser moved the atoms. Any Bader charges are critic2's, on VASP's grid, and any moments are within the PAW spheres. The plane waves had a cutoff of 500 eV, with Gaussian smearing of 0.01 eV, and energies are taken to zero width. The k-mesh was 2×2×1, shifted off Γ. Each final structure was run with and without spin, unless it had closed shells and a gap of over 0.4 eV, and the lower state kept. HSE06 and PBEsol repeated the main sites as single points on r²SCAN's structures, at 500 and 500 eV. The structures were scaled by 1.001 for PBEsol, which brings the pure host to that functional's own volume. HSE06 began from r²SCAN's spin, at the one k-point (¼, ¼, ¼) and with a coarser grid for the orbitals, and its energies add r²SCAN's change from those to its own mesh and grid. There is no spin–orbit coupling, and no vibration or temperature. Neighbours are listed out to 2.30 Å, or to 1.22 times the nearest one's distance if that is more. The clean fault's and the perfect crystal's values are from smaller cells, with their own meshes and cutoffs. VASP's warning BRMIX is harmless where it comes from starting a charged cell with neutral atoms' densities.", "known_errors": "No segregation energy has been checked against a measurement. Wider or longer cells moved ten guests' energies by 0.003 eV (3%) on average, and at most by 0.019. A search with about three times the starts, and harder shakes, changed one of 32 cases drawn at random by over 0.01 eV: an interstitial H, by 0.08. None of those guests had a lone pair. Any checks and tests that are quoted were made in another program, our DFT code, on like cells. On 33 cases in semiconductors, the two programs' segregation energies differed on average by 0.005 eV (2%) in r²SCAN and 0.004 (2%) in HSE06, and at most by 0.04 of 1.5 eV.", "segregation_energy_on_the_site_nearest_the_fault's_middle_eV": {"r2SCAN": 0.019, "HSE06": 0.013, "PBEsol": 0.012}, "agreement": "The methods agree on the sign. They span 0.007, or 48% of their mean size.", "lowest_site_near_the_fault": {"height_ang": 2.82, "segregation_energy_eV": {"r2SCAN": -0.071, "HSE06": -0.075, "PBEsol": -0.07}}, "sites": [{"height_ang": 0.31, "segregation_energy_eV": {"r2SCAN": 0.019, "HSE06": 0.013, "PBEsol": 0.012}, "r2SCAN": {"without_the_guest": {"stacking": "cubic", "neighbours_ang": "3 C at 1.883, 1 C at 1.888"}, "neighbours_ang": "3 C at 2.160, 1 C at 2.173", "move_off_the_site_ang": 0.0, "bader_charge_e": 0.8, "gap_on_a_mesh_that_misses_the_band_edges_eV": 2.38}}, {"height_ang": -2.21, "segregation_energy_eV": {"r2SCAN": 0.089, "HSE06": 0.087, "PBEsol": 0.083}, "r2SCAN": {"without_the_guest": {"stacking": "cubic", "neighbours_ang": "3 C at 1.883, 1 C at 1.888"}, "neighbours_ang": "3 C at 2.161, 1 C at 2.170", "move_off_the_site_ang": 0.01, "bader_charge_e": 0.8, "gap_on_a_mesh_that_misses_the_band_edges_eV": 2.28}}, {"height_ang": 2.82, "segregation_energy_eV": {"r2SCAN": -0.071, "HSE06": -0.075, "PBEsol": -0.07}, "r2SCAN": {"without_the_guest": {"stacking": "hexagonal", "neighbours_ang": "3 C at 1.885, 1 C at 1.893"}, "neighbours_ang": "3 C at 2.162, 1 C at 2.174", "move_off_the_site_ang": 0.0, "bader_charge_e": 0.8, "gap_on_a_mesh_that_misses_the_band_edges_eV": 2.29}}, {"height_ang": -4.72, "segregation_energy_eV": {"r2SCAN": 0.162}, "r2SCAN": {"without_the_guest": {"stacking": "cubic", "neighbours_ang": "3 C at 1.882, 1 C at 1.888"}, "neighbours_ang": "1 C at 2.158, 3 C at 2.172", "move_off_the_site_ang": 0.04, "bader_charge_e": 0.8, "gap_on_a_mesh_that_misses_the_band_edges_eV": 2.12}}, {"height_ang": -9.76, "segregation_energy_eV": {"r2SCAN": 0.16}, "r2SCAN": {"without_the_guest": {"stacking": "cubic", "neighbours_ang": "3 C at 1.882, 1 C at 1.887"}, "neighbours_ang": "1 C at 2.160, 3 C at 2.171", "move_off_the_site_ang": 0.04, "bader_charge_e": 0.8, "gap_on_a_mesh_that_misses_the_band_edges_eV": 1.99}}, {"height_ang": 10.38, "role": "the reference", "stands_at_eV": 0.0, "r2SCAN": {"without_the_guest": {"stacking": "hexagonal", "neighbours_ang": "3 C at 1.885, 1 C at 1.893"}, "neighbours_ang": "3 C at 2.163, 1 C at 2.172", "move_off_the_site_ang": 0.01, "bader_charge_e": 0.8, "gap_on_a_mesh_that_misses_the_band_edges_eV": 1.98}}], "clean_fault_r2SCAN": {"energy_mJ_per_m2": 15.2, "expansion_along_the_normal_ang": -0.001, "volume_for_each_site_ang3": 10.31}, "perfect_crystal_r2SCAN": {"space_group": "P6_3mc (186)", "unstrained_cell_to_which_the_indices_refer": {"a_ang": 3.076, "b_ang": 3.076, "c_ang": 10.071, "alpha": 90.0, "beta": 90.0, "gamma": 120.0}, "bulk_modulus_at_fixed_shape_and_sites_GPa": 228, "unstrained_gap_on_its_own_denser_mesh_eV": 2.61}, "structures_r2SCAN": {"about": "The atoms are those nearest the guest, in Å from it, with z along the fault's normal.", "cell_ang": [[9.228, -5.328, 0.0], [0.0, 10.655, 0.0], [0.0, 0.0, 22.658]], "at_a_height_of_0.31_ang": ["Tl 0.000 0.000 0.000", "C -1.763 -1.017 -0.724", "C 0.000 2.035 -0.723", "C 1.763 -1.017 -0.724", "C 0.001 0.000 2.173", "Si 1.541 2.709 -0.016", "Si 3.116 -0.020 -0.016", "Si -1.575 -2.688 -0.016", "Si 1.576 -2.688 -0.016", "Si -3.116 -0.020 -0.016", "Si -1.540 2.709 -0.016", "Si -1.574 -0.908 -2.541", "Si 0.000 1.818 -2.541", "Si 1.574 -0.908 -2.541", "Si 0.000 -1.785 2.564", "Si -1.546 0.893 2.564", "Si 1.547 0.893 2.564"], "at_the_reference": ["Tl 0.000 0.000 0.000", "C -1.762 -1.017 -0.733", "C 1.762 -1.017 -0.733", "C 0.000 2.035 -0.733", "C 0.000 0.000 2.172", "Si 1.536 2.710 -0.020", "Si 3.115 -0.024 -0.020", "Si -1.579 -2.685 -0.020", "Si 1.579 -2.685 -0.020", "Si -3.115 -0.024 -0.020", "Si -1.536 2.710 -0.020", "Si -1.546 -0.892 2.565", "Si 1.546 -0.892 2.565", "Si 0.000 1.786 2.565", "Si -1.574 -0.908 -2.548", "Si 1.573 -0.908 -2.548", "Si 0.000 1.818 -2.547"]}, "run_times": ["r²SCAN relaxation of the perfect crystal, in VASP (8 atoms): 614 s on 16 vCPUs (AMD EPYC).", "r²SCAN relaxation of a fault, with single points of it and of the perfect crystal, in VASP, 2 runs (18 to 42 atoms): 239 to 619 s each on 32 vCPUs (AMD EPYC, Intel Xeon).", "a search of a guest's sites and forms on the learned potential PET-MAD (216 atoms): 89 s on 16 vCPUs (Intel Xeon).", "r²SCAN runs of the wide cell without a guest, in VASP, 2 runs (216 atoms): 451 to 3,154 s each on 32 vCPUs (AMD EPYC).", "r²SCAN relaxation and single point of a guest at one site, in VASP, 6 runs (216 atoms): 2,553 to 4,305 s each on 32 vCPUs (AMD EPYC, Intel Xeon).", "HSE06 single points on r²SCAN's structures, in VASP, 4 runs (216 atoms): 1,190 to 1,246 s each on 32 vCPUs (AMD EPYC).", "PBEsol search for the perfect crystal's volume, in VASP (8 atoms): 41 s on 16 vCPUs (AMD EPYC).", "PBEsol single points on r²SCAN's structures, in VASP, 4 runs (216 atoms): 248 to 493 s each on 32 vCPUs (AMD EPYC)."]}